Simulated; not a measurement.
{"formula": "Li3WRh4", "space_group": "I4/mmm", "property": "plasma frequency and Fermi velocity", "method": {"name": "r²SCAN", "program": "The DFT code and BoltzTraP2 26.3.1", "known_error": "In our tests on 28 metals, its plasma frequencies missed the measured ones by 13% in the median and were mostly too high, most of all in the magnets Fe and FeSn, at 1.7 and 2.6 times the measured."}, "notes": ["BoltzTraP2 interpolated the bands from 525 irreducible k-points. The sums over the Fermi surface are at 300 K, without spin–orbit coupling. The plasma frequency is Drude's, unscreened. All electrons are taken to have one mean free path λ, which isn't calculated. Correlations that make electrons heavier are left out."], "values": {"plasma_frequency_eV": 4.72, "rms_fermi_velocity_1e5_m_per_s": 5.76, "resistivity_times_mean_free_path_1e-16_ohm_m2": 13.3, "lowest_plasma_frequency_eV": 4.4, "highest_plasma_frequency_eV": 4.87, "resistivity_times_mean_free_path_along_best_axis_1e-16_ohm_m2": 12.2, "resistivity_times_mean_free_path_along_worst_axis_1e-16_ohm_m2": 16.4}, "structure": {"cell": {"a": 4.2, "c": 11.591}, "sites": [["Li", "2a", 0, 0, 0], ["Li", "4e", 0, 0, 0.2462], ["W", "2b", 0, 0, 0.5], ["Rh", "8g", 0, 0.5, 0.1271]], "relaxed_in": "r²SCAN", "starting_structure": "a guess, made by putting other elements into another crystal's structure, and relaxing or resizing it with learned potentials"}, "ground_state": {"method": "r²SCAN", "program": "dft", "energy_above_hull_meV_per_atom": 0, "magnetic_order": "none"}, "notes_on_the_results": {"notes": ["The plasma frequency is 4.87 eV in the ab plane and 4.40 along c, with a root mean square of 4.72. On their own k-mesh, these sums have 0.33 states per eV and atom at the Fermi level.", "The resistivity times λ is 12.2 × 10⁻¹⁶ Ω m² in the ab plane and 16.4 along c, with a harmonic mean of 13.3."]}, "run_times": {"this_property": ["r²SCAN single point with band energies, 2 runs (8 atoms, 512 k-points): 13 s (bands at 87 k-points) and 17 s (bands at 187 k-points) on 4 vCPUs (Intel Xeon).", "r²SCAN single point with band energies, 3 runs (8 atoms, 512 k-points): from 10 s (bands at 525 k-points) to 11 s (bands at 320 k-points) on 16 vCPUs (Intel Xeon), summing to 32 s.", "BoltzTraP2, band interpolation and Boltzmann transport, 3 runs (8 atoms, 5 bands): from 5 s (87 irreducible k-points) to 9 s (525 irreducible k-points) on 4 vCPUs (AMD EPYC), summing to 19 s.", "Together these used 12 vCPU-minutes."]}}